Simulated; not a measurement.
{"property": "how strain changes a point defect's energies", "host": "zinc-blende BN", "formula": "BN", "defect": "Co on a site of B", "symbol": "Co_B", "method": "Plane-wave PAW DFT, in a supercell of 256 sites with one k-point away from Γ, Gaussian smearing of 0.01 eV and no symmetry, at 0 K and without vibrations, dispersion or spin–orbit coupling. Each charge starts from its own lowest site, structure and spin, which a search of many sites, rebonded shapes and random moves had found in r²SCAN and HSE06, without strain. Other low shapes or spins were tried again here, and any that came lower was taken. HSE06 relaxed the atoms to 0.005 eV/Å without strain, and to 0.01 at each strain of the series. DD-r²SCAN and r²SCAN each moved the atoms again, without strain. Each method has its own lattice and elastic constants, and its cutoff's middle is 510 eV in HSE06, 570 eV in DD-r²SCAN and 570 eV in r²SCAN. DD-r²SCAN is a dielectric-dependent global hybrid on r²SCAN, whose 22.4% of exact exchange is the inverse of r²SCAN's optical permittivity. G₀W₀ gives only the slope of the host's gap, on r²SCAN's orbitals and lattice and among 6×6×6 k-points. Each relaxed cell was searched for lower electronic states, with an open shell's net spin held. A strained one starts from the unstrained structure and magnetic order, so another form may come lower under strain. Dipoles come from the stress less the perfect supercell's, averaged over the defect's own symmetry. Charged formation energies have Kumagai and Oba's correction, with r²SCAN's static permittivity and its slope in the strain. Their dipoles take the band edge's own slope, in place of the program's estimated offset.", "known_error": "Against measurements, and as a share of their mean size, HSE06 missed the volumes of 12 dopants in Si, Ge, GaAs and diamond by 20% on average, the pressure shifts of 16 levels in Si, Ge, GaAs and InP by 19%, and the traceless dipoles of 6 defects in Si and diamond by 26%, with every clear sign right. Most of those levels' shifts are largely the band's own. No other host was checked, and so no oxide or nitride.", "definitions": "Strain and stress are positive in tension. The conventional cell's a lies along x and its b in the plane of x and y, and tensors are listed as xx, yy, zz, yz, xz and xy. The elastic dipole is minus the formation energy's slope in the strain, with the atoms' chemical potentials fixed. The relaxation volume is that energy's slope in the pressure, where 1 Å³ is 6.24 meV/GPa. It's the crystal's change of volume at a fixed number of sites. An atom's listed neighbours are only its nearest, and may leave out bonds that are over about a tenth longer. A charged defect's values depend on where its electrons go, and have the Fermi level tied to the valence band's top unless they name the conduction band. Where a strain splits either edge, dipoles and slopes take its mean, while the series takes the highest valence state and the lowest conduction one. Under biaxial strain the crystal is a film on the named plane with a free face, and under uniaxial stress a bar along the named direction with free sides, both by linear elasticity. Slopes are for the printed orientation under each equivalent plane or direction. The series takes at each sign the one that lowers the energy most, as if the defect could turn. Each charge is oriented and turned by itself, so the difference of two charges' printed slopes needn't be a level's.", "notes": ["At the charge 0: Another spin lay close in the search, so the spin is uncertain."], "host_crystal": {"space_group": "F-43m", "a_b_c_Å": {"HSE06": [3.596, 3.596, 3.596], "DD-r²SCAN": [3.592, 3.592, 3.592], "r²SCAN": [3.61, 3.61, 3.61]}, "volume_per_atom_Å3": {"HSE06": 5.81, "DD-r²SCAN": 5.79, "r²SCAN": 5.88}, "bulk_modulus_GPa": {"HSE06": 404, "DD-r²SCAN": 411, "r²SCAN": 390}, "elastic_constants_in_HSE06_GPa": {"C11": 841, "C12": 186, "C44": 482}, "band_gap_eV": {"HSE06": 5.8, "DD-r²SCAN": 6.7, "r²SCAN": 5.0}, "gap_under_pressure_meV_per_GPa": {"HSE06": 3.3, "DD-r²SCAN": 3.8, "r²SCAN": 3.3, "G₀W₀": 5.0}, "dipole_to_add_per_unit_charge_for_the_conduction_band_in_HSE06_eV": [1.3, 1.3, 1.3, 0.0, 0.0, 0.0]}, "states": [{"charge": 1, "net_spin_μB": 1, "structure_in_HSE06": {"point_group_within_0.04_Å": "mm2", "in_words": "One Co has 4 N at 1.74 Å, and lies on a site of B, which in the perfect crystal has 4 neighbours at a mean 1.56 Å. The largest moments, in μB, are 0.80 on Co.", "nearest_atoms_Å": ["Co 0.00 0.00 0.00", "N -1.04 -1.04 -0.91", "N 1.04 1.05 -0.91", "N 0.98 -0.98 1.06", "N -0.98 0.98 1.06"]}, "Bader_charges_and_volumes_in_HSE06": "Co +1.26 e and 7.1 Å³; the perfect host's B +2.24 e and 1.5 Å³; the perfect host's N -2.24 e and 10.1 Å³", "elastic_dipole_eV": {"HSE06": [20.9, 20.9, 15.5, 0.0, 0.0, 5.7], "DD-r²SCAN": [21.3, 21.3, 15.8, 0.0, 0.0, 5.9], "r²SCAN": [20.6, 20.6, 15.5, 0.0, 0.0, 5.3]}, "relaxation_volume_Å3": {"HSE06": 7.6, "DD-r²SCAN": 7.6, "r²SCAN": 7.7}, "relaxation_volume_with_the_Fermi_level_at_the_conduction_band_Å3": {"HSE06": 8.1, "DD-r²SCAN": 8.2, "r²SCAN": 8.3}, "slopes_of_the_formation_energy": {"meV_per_%_of_biaxial_strain": {"(0 0 1)": {"HSE06": -350, "DD-r²SCAN": -357, "r²SCAN": -345}, "(0 1 0), (1 0 0)": {"HSE06": -272, "DD-r²SCAN": -279, "r²SCAN": -274}}, "meV_per_%_of_strain_under_uniaxial_stress": {"[1 1 0]": {"HSE06": -233, "DD-r²SCAN": -239, "r²SCAN": -226}, "[1 -1 0]": {"HSE06": -120, "DD-r²SCAN": -122, "r²SCAN": -121}, "[1 0 -1], [0 1 1], [0 1 -1], [1 0 1]": {"HSE06": -137, "DD-r²SCAN": -141, "r²SCAN": -138}}}}, {"charge": 0, "net_spin_μB": 2, "structure_in_HSE06": {"point_group_within_0.04_Å": "-42m", "in_words": "One Co has 4 N at 1.77 Å, and lies on a site of B, which in the perfect crystal has 4 neighbours at a mean 1.56 Å. The largest moments, in μB, are 1.57 on Co.", "nearest_atoms_Å": ["Co 0.00 0.00 0.00", "N -1.04 -1.04 -0.99", "N 1.04 1.04 -0.99", "N 1.04 -1.04 0.99", "N -1.04 1.04 0.99"]}, "Bader_charges_and_volumes_in_HSE06": "Co +1.22 e and 7.4 Å³", "elastic_dipole_eV": {"HSE06": [24.5, 24.5, 14.9, 0.0, 0.0, 0.0], "DD-r²SCAN": [25.1, 25.1, 15.1, 0.0, 0.0, 0.0], "r²SCAN": [23.7, 23.7, 14.5, 0.0, 0.0, 0.0]}, "relaxation_volume_Å3": {"HSE06": 8.4, "DD-r²SCAN": 8.5, "r²SCAN": 8.5}, "slopes_of_the_formation_energy": {"meV_per_%_of_biaxial_strain": {"(0 0 1)": {"HSE06": -424, "DD-r²SCAN": -437, "r²SCAN": -412}, "(0 1 0), (1 0 0)": {"HSE06": -286, "DD-r²SCAN": -294, "r²SCAN": -281}}, "meV_per_%_of_strain_under_uniaxial_stress": {"[1 1 0], [1 -1 0]": {"HSE06": -214, "DD-r²SCAN": -220, "r²SCAN": -207}, "[1 0 -1], [0 1 1], [0 1 -1], [1 0 1]": {"HSE06": -144, "DD-r²SCAN": -148, "r²SCAN": -141}}}}, {"charge": -1, "net_spin_μB": 3, "structure_in_HSE06": {"point_group_within_0.04_Å": "-43m", "in_words": "One Co has 4 N at 1.81 Å, and lies on a site of B, which in the perfect crystal has 4 neighbours at a mean 1.56 Å. The largest moments, in μB, are 2.33 on Co.", "nearest_atoms_Å": ["Co 0.00 0.00 0.00", "N -1.04 -1.04 -1.04", "N 1.04 1.04 -1.04", "N 1.04 -1.05 1.04", "N -1.04 1.04 1.04"]}, "Bader_charges_and_volumes_in_HSE06": "Co +1.10 e and 7.8 Å³", "elastic_dipole_eV": {"HSE06": [24.8, 24.8, 24.8, 0.0, 0.0, 0.0], "DD-r²SCAN": [25.5, 25.5, 25.5, 0.0, 0.0, 0.0], "r²SCAN": [23.7, 23.7, 23.7, 0.0, 0.0, 0.0]}, "relaxation_volume_Å3": {"HSE06": 9.8, "DD-r²SCAN": 10.0, "r²SCAN": 9.7}, "relaxation_volume_with_the_Fermi_level_at_the_conduction_band_Å3": {"HSE06": 9.3, "DD-r²SCAN": 9.4, "r²SCAN": 9.2}, "slopes_of_the_formation_energy": {"meV_per_%_of_biaxial_strain": {"(0 0 1), (0 1 0), (1 0 0)": {"HSE06": -386, "DD-r²SCAN": -401, "r²SCAN": -373}}, "meV_per_%_of_strain_under_uniaxial_stress": {"[1 1 0], [1 -1 0], [1 0 -1], [0 1 1], [0 1 -1], [1 0 1]": {"HSE06": -195, "DD-r²SCAN": -202, "r²SCAN": -188}}}}], "levels": [{"transition": "(+1/0)", "above_the_valence_band_eV": {"HSE06": 1.02, "DD-r²SCAN": 1.28, "r²SCAN": 0.9}, "growth_of_its_distance_from_the_valence_band_meV_per_GPa": {"HSE06": 5, "DD-r²SCAN": 6, "r²SCAN": 4}, "growth_of_its_distance_from_the_conduction_band_meV_per_GPa": {"HSE06": -2, "DD-r²SCAN": -2, "r²SCAN": -1}}, {"transition": "(0/-1)", "above_the_valence_band_eV": {"HSE06": 2.16, "DD-r²SCAN": 2.36, "r²SCAN": 1.94}, "growth_of_its_distance_from_the_valence_band_meV_per_GPa": {"HSE06": 9, "DD-r²SCAN": 9, "r²SCAN": 8}, "growth_of_its_distance_from_the_conduction_band_meV_per_GPa": {"HSE06": -5, "DD-r²SCAN": -5, "r²SCAN": -4}}], "agreement_of_the_methods": "Each of the defect's volumes and slopes has 3 methods. Of the 19 that aren't close to zero, they agree on every sign, and their range is a median 4% of the largest size. They agree on the order of the charges' volumes.", "series_in_HSE06": {"hydrostatic_pressure": {"volume_change_%": [-1.5, 0.0, 1.5], "pressure_GPa": [6.24, 0.0, -5.89], "band_gap_eV": [5.824, 5.805, 5.784], "charge_+1": {"change_in_formation_energy_meV": [291, 0, -283], "the_same_at_the_conduction_band_meV": [310, 0, -303], "mean_distance_from_Co_to_its_4_nearest_N_Å": [1.732, 1.739, 1.747]}, "charge_0": {"change_in_formation_energy_meV": [323, 0, -315], "mean_distance_from_Co_to_its_4_nearest_N_Å": [1.764, 1.772, 1.779]}, "charge_-1": {"change_in_formation_energy_meV": [377, 0, -368], "mean_distance_from_Co_to_its_4_nearest_N_Å": [1.802, 1.811, 1.819]}, "(+1/0)_above_the_valence_band_eV": [1.054, 1.021, 0.989], "(0/-1)_above_the_valence_band_eV": [2.209, 2.156, 2.102]}, "biaxial_strain_on_(0 0 1)_unless_another_is_named": {"strain_%": [-2.0, -1.0, 0.0, 1.0, 2.0], "stress_GPa": [-20.32, -9.8, 0.0, 9.12, 17.6], "volume_change_per_unit_strain": 1.56, "band_gap_eV": [5.566, 5.687, 5.805, 5.522, 5.257], "rise_of_the_valence_top_beyond_its_mean_slope_meV": [110, 52, 0, 95, 186], "what_spin–orbit_coupling_would_add_to_that_rise_meV": [-1, -1, 0, -8, -7], "charge_+1": {"plane": ["(0 1 0)", "(0 1 0)", null, "(0 0 1)", "(0 0 1)"], "change_in_formation_energy_meV": [569, 299, 0, -253, -506], "the_same_at_the_conduction_band_meV": [330, 182, 0, -535, -1054], "mean_distance_from_Co_to_its_4_nearest_N_Å": [1.725, 1.732, 1.739, 1.747, 1.754]}, "charge_0": {"plane": ["(0 1 0)", "(0 1 0)", null, "(0 0 1)", "(0 0 1)"], "change_in_formation_energy_meV": [571, 286, 0, -421, -836], "mean_distance_from_Co_to_its_4_nearest_N_Å": [1.755, 1.763, 1.772, 1.779, 1.787]}, "charge_-1": {"change_in_formation_energy_meV": [666, 336, 0, -482, -958], "mean_distance_from_Co_to_its_4_nearest_N_Å": [1.793, 1.802, 1.811, 1.82, 1.829]}, "(+1/0)_above_the_valence_band_eV": [1.024, 1.008, 1.021, 0.853, 0.692], "(0/-1)_above_the_valence_band_eV": [2.25, 2.206, 2.156, 2.094, 2.033]}, "uniaxial_stress_along_[1 1 0]_unless_another_is_named": {"strain_%": [-1.0, 0.0, 1.0], "stress_GPa": [-9.84, 0.0, 9.25], "volume_change_per_unit_strain": 0.79, "band_gap_eV": [5.718, 5.805, 5.655], "rise_of_the_valence_top_beyond_its_mean_slope_meV": [53, 0, 47], "what_spin–orbit_coupling_would_add_to_that_rise_meV": [-7, 0, -7], "charge_+1": {"direction": ["[1 -1 0]", null, "[1 1 0]"], "change_in_formation_energy_meV": [172, 0, -184], "the_same_at_the_conduction_band_meV": [85, 0, -334], "mean_distance_from_Co_to_its_4_nearest_N_Å": [1.736, 1.739, 1.743]}, "charge_0": {"direction": ["[1 0 -1]", null, "[1 1 0]"], "change_in_formation_energy_meV": [111, 0, -215], "mean_distance_from_Co_to_its_4_nearest_N_Å": [1.768, 1.772, 1.776]}, "charge_-1": {"change_in_formation_energy_meV": [141, 0, -244], "mean_distance_from_Co_to_its_4_nearest_N_Å": [1.806, 1.811, 1.815]}, "(+1/0)_above_the_valence_band_eV": [0.961, 1.021, 0.991], "(0/-1)_above_the_valence_band_eV": [2.185, 2.156, 2.127]}}, "run_times": ["HSE06 relaxation and search for lower states of the perfect supercell, in the DFT code (256 atoms): 29 s on one H200.", "HSE06 relaxation and search for lower states, in the DFT code, 3 runs (256 atoms): 39 to 60 s each on one H100.", "HSE06 relaxations and searches for lower states under strain of the perfect supercell, in the DFT code (256 atoms): 44 s on one H100.", "HSE06 relaxations and searches for lower states under strain of the perfect supercell, in the DFT code, 5 runs (256 atoms): 42 to 103 s each on one H200.", "HSE06 relaxations and searches for lower states under strain, in the DFT code, 3 runs (256 atoms): 238 to 259 s each on one H100.", "r²SCAN relaxation and search for lower states of the perfect supercell, in the DFT code (256 atoms): 100 s on 8 vCPUs (AMD EPYC).", "r²SCAN relaxation, in the DFT code, 2 runs (256 atoms): 250 to 334 s each on 8 vCPUs (AMD EPYC, Intel Xeon).", "HSE06 relaxation, in the DFT code, 2 runs (256 atoms): 18 to 28 s each on one H100.", "DD-r²SCAN relaxation and search for lower states of the perfect supercell, in the DFT code (256 atoms): 29 s on one H200.", "DD-r²SCAN relaxation and search for lower states, in the DFT code, 3 runs (256 atoms): 51 to 67 s each on one H100.", "r²SCAN relaxation and search for lower states, in the DFT code, 3 runs (256 atoms): 358 to 558 s each on 8 vCPUs (AMD EPYC, Intel Xeon)."]}